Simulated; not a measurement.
{"formula": "LaY3B24", "space_group": "Cmmm", "property": "plasma frequency and Fermi velocity", "method": {"name": "r²SCAN", "program": "The DFT code and BoltzTraP2 26.3.1", "known_error": "In our tests on 28 metals, its plasma frequencies missed the measured ones by 13% in the median and were mostly too high, most of all in the magnets Fe and FeSn, at 1.7 and 2.6 times the measured."}, "notes": ["BoltzTraP2 interpolated the bands from 910 irreducible k-points. The sums over the Fermi surface are at 300 K, without spin–orbit coupling. The plasma frequency is Drude's, unscreened. All electrons are taken to have one mean free path λ, which isn't calculated. Correlations that make electrons heavier are left out."], "structure": {"cell": {"a": 8.21, "b": 11.629, "c": 5.801}, "sites": [["La", "2a", 0, 0, 0], ["Y", "2b", 0.5, 0, 0], ["Y", "4j", 0, 0.2548, 0.5], ["B", "4h", 0.1003, 0, 0.5], ["B", "4h", 0.4011, 0, 0.5], ["B", "8p", 0.0996, 0.2498, 0], ["B", "16r", 0.2493, 0.3251, 0.1507], ["B", "16r", 0.249, 0.4248, 0.3496]], "relaxed_in": "r²SCAN", "starting_structure": "a guess, made by putting other elements into another crystal's structure, and relaxing or resizing it with learned potentials"}, "values": {"plasma_frequency_eV": 5.08, "rms_fermi_velocity_1e5_m_per_s": 9.38, "resistivity_times_mean_free_path_1e-16_ohm_m2": 18.8, "lowest_plasma_frequency_eV": 4.69, "highest_plasma_frequency_eV": 5.59, "resistivity_times_mean_free_path_along_best_axis_1e-16_ohm_m2": 16.2, "resistivity_times_mean_free_path_along_worst_axis_1e-16_ohm_m2": 21.6}, "ground_state": {"method": "r²SCAN", "program": "dft", "energy_above_hull_meV_per_atom": 11, "magnetic_order": "none"}, "notes_on_the_results": {"notes": ["The plasma frequency is 5.59 eV along c, 4.91 along b and 4.69 along a, with a root mean square of 5.08. On their own k-mesh, these sums have 0.11 states per eV and atom at the Fermi level.", "The resistivity times λ is 16.2 × 10⁻¹⁶ Ω m² along c, 19.3 along b and 21.6 along a, with a harmonic mean of 18.8."]}, "run_times": {"this_property": ["r²SCAN single point with band energies, 7 runs (28 atoms, 180 k-points): from 7 s (bands at 58 k-points) to 31 s (bands at 137 k-points) on 16 vCPUs, summing to 2.2 min.", "BoltzTraP2, band interpolation and Boltzmann transport, 4 runs (28 atoms): from 11 s (5 bands, 58 irreducible k-points) to 20 s (6 bands, 910 irreducible k-points) on 4 vCPUs (AMD EPYC), summing to 60 s.", "Together these used 39 vCPU-minutes."]}}